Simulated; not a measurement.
{"formula": "Ag3AsSe3", "space_group": "C2/c", "property": "effective masses", "method": {"name": "r²SCAN without spin–orbit coupling or phonons, as the bare bands' conductivity masses, averaged over each edge's carriers at 300 K", "program": "The DFT code and BoltzTraP2 26.3.1", "known_error": "In our tests against HSE06 with spin–orbit coupling, r²SCAN's mean masses were 8% off for the electrons of 12 semiconductors and 13% off for the holes of nine, which were mostly too light."}, "notes": ["A carrier's mass is the harmonic mean over directions.", "The distance to the next band is the least at one k-point, among the states within 0.1 eV of the edge.", "Coordinates of k are in the reciprocal axes of the conventional cell.", "The remaining notes are on the crystal's structure and ground state.", "r²SCAN puts Cu's and Ag's filled d levels too high, so such a compound's gap is typically 0.6 to 1.1 eV too narrow, and can close."], "caution": "The crystal's structure or ground state is in some doubt; see the notes after the results.", "structure": {"cell": {"a": 12.536, "b": 6.652, "c": 17.397, "beta": 111.06}, "sites": [["Ag", "8f", 0.0518, 0.0856, 0.4363], ["Ag", "8f", 0.1274, 0.0434, 0.7144], ["Ag", "8f", 0.1311, 0.4476, 0.3749], ["As", "8f", 0.1511, 0.4386, 0.0699], ["Se", "8f", 0.0853, 0.3524, 0.1801], ["Se", "8f", 0.1631, 0.1945, 0.5867], ["Se", "8f", 0.1516, 0.156, 0.8618]], "relaxed_in": "r²SCAN", "starting_structure": "a guess, made by putting other elements into another crystal's structure, and relaxing or resizing it with learned potentials"}, "values": {"electron_mass_mₑ": 0.88, "electron_masses_by_direction_mₑ": {"at 2° from c": 0.55, "along b": 0.89, "at 2° from the normal to the bc plane": 2.2}, "electron_density_of_states_mass_mₑ": 2.9, "effective_density_of_conduction_states_at_300_K_per_cm3": 1.2e+20, "conduction_bottom_at": "near k = (0, 0.16, 0)", "distance_to_the_next_conduction_band_eV": 0.1, "hole_mass_mₑ": 1.1, "hole_masses_by_direction_mₑ": {"along b": 0.63, "at 8° from the normal to the bc plane": 1.1, "at 8° from c": 3.4}, "hole_density_of_states_mass_mₑ": 1.9, "effective_density_of_valence_states_at_300_K_per_cm3": 6.3e+19, "valence_top_at": "near k = (0.09, 0, −0.22)", "distance_to_the_next_valence_band_eV": 0.0}, "ground_state": {"method": "r²SCAN", "program": "dft", "energy_above_hull_meV_per_atom": 6, "magnetic_order": "none"}, "notes_on_the_results": {"notes": ["The remaining notes are on the crystal's structure and ground state.", "The crystal lies 6 meV per atom above another structure of this formula, in space group Pnma."]}, "run_times": {"this_property": ["r²SCAN single point with band energies, 6 runs (28 atoms, 15 k-points): from 47 s (bands at 31 k-points) to 7.2 min (bands at 320 k-points) on 16 vCPUs (Intel Xeon), summing to 23 min.", "r²SCAN single point with band energies (28 atoms, 15 k-points, bands at 2 k-points): 51 s on 4 vCPUs (Intel Xeon).", "BoltzTraP2, band interpolation and Boltzmann transport (28 atoms, 10 bands, 540 irreducible k-points): 16 s on 4 vCPUs (AMD EPYC).", "Together these used 6.2 vCPU-hours."]}}